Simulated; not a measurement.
{"material": "Fm-3m Pt(111) on Aea2 Si₂CN₄(100)", "family": "metals on semiconductors and insulators", "design": {"substrate": "Si2CN4", "film": "Pt", "fit": 1}, "method": "One abrupt interface between two stoichiometric slabs in vacuum, at 0 K, with the film strained to the substrate. Indices are on the axes of each space group's standard setting. Each crystal was relaxed beforehand in r²SCAN+rVV10 in VASP. The learned potential PET-MAD ranked its faces and endings, and with D3 chose the arrangement, and but for magnetic metals and some other magnets set the film's thinning and inner displacements and each slab's far face, which DFT holds as they are. r²SCAN+rVV10 in our DFT code (PAW, 480 eV, dipole correction) relaxed up to 6 Å on each side of the interface, and the same atoms of each slab alone, for up to three pairs of endings. The values are those of the pair with the highest work of separation less the cost of its two cuts, which is the potential's less what the bare slabs gain in DFT. Band edges are those of the unstrained bulk crystals in HSE06, plus any spin–orbit shift from r²SCAN in VASP, lined up by the atoms' potentials in each slab's middle, and followed to the interface along any field there.", "check_against_measurements": {"summary": "The barriers were compared with published measurements on 249 pairs, whatever face was measured and with a pair's two barriers related by its measured gap, and were 0.45 eV off for electrons and 0.53 for holes (root mean square), with the largest misses on wide gaps. Their differences between two substrates under one metal beat predicting none, though for electrons only narrowly without the gaps of over 5 eV, but those between two metals on one substrate didn't: they were 0.44 eV off against 0.38, though 70% of those measured at 0.2 eV or more had the right sign. The works were compared with those of 62 pairs, mostly from liquid drops on ceramics or glass and then raised by 28% (the median by which the solid metals' calculated surface energies exceed their liquids' measured surface tensions), and were 0.76 J/m² too high on average, most of all on nitrides, SiC and diamond, and their differences were worse than predicting none (1.04 against 0.54 J/m²). The dipole is unchecked. Where two metals' barriers were calculated to differ by 0.65 eV or more, the measured difference was typically a third of that, so a ranking of metals is the calculation's, and may not hold in real contacts. The 25 electron barriers that were calculated at 0.6 eV or less, with 1.5 eV or more for holes, were 0.5 eV too low on average. About a fifth of the library was added after this comparison: most of its magnets, ordered alloys and semimetals, every crystal of over 24 atoms, and those with Pr, Nd or a noble gas. Eleven electron barriers with those metals, seven of them Cr's, were then 0.77 eV off, or 0.43 without Cr on BN, which was 2.2 eV too low. Three more were stopped unfinished.", "properties": {"electron barrier": {"bar": "missed, with an error in a change of substrate of 0.63 eV, against a bar of 0.40 and 1.31 for predicting no change", "least_change_taken_as_resolved": "0.65 eV"}, "hole barrier": {"bar": "missed, with an error in a change of substrate of 0.80 eV, against a bar of 0.40 and 1.71 for predicting no change", "least_change_taken_as_resolved": "0.8 eV"}}, "failed": {"a barrier's change between two metals on one substrate": "an error of 0.44 eV, against a bar of 0.40 and 0.38 for predicting no change", "work of separation": "an error in a change of 1.04 J/m², against a bar of 0.45 and 0.54 for predicting no change"}}, "known_limit": "Against measurements of liquid metals on crystals with a gap, this method's works of separation did worse than predicting no change. They are those of ideal, clean faces, and can be many times the measured ones, above all on diamond, SiC and nitrides. Our DFT code often warns that a k-mesh, which is shifted off Γ, lacks the crystal's symmetry. For 107 bulk crystals with that warning, the HSE06 gaps were within 0.1 eV of VASP's. Its effect on the slabs is untested.", "warnings": ["Nothing tests how far the two crystals would react in time, or whether this interface could be grown. Other faces, endings or oxygen contents can give very different values."], "substrate": {"formula": "Si2CN4", "space_group": "Aea2", "lattice_lengths_A": [5.447, 13.937, 4.835], "face": "(100)", "cells_in_the_ending": 1, "outer_planes_before_relaxing": "SiN, CN₂ at 0.7 Å, SiN at 1.3 Å, SiN at 2.8 Å", "on_the_relaxed_bare_face": "each element's outermost atom lies at a depth of 0.0 Å for N, 0.4 Å for C and 0.5 Å for Si", "hse06_gap_eV": 5.77, "r2scan_rvv10_gap_without_spin_orbit_coupling_eV": 4.9, "spin_orbit_coupling_included": false, "bare_ionisation_energy_eV": 7.69, "bare_electron_affinity_eV": 1.92}, "film": {"formula": "Pt", "space_group": "Fm-3m", "lattice_lengths_A": [3.935, 3.935, 3.935], "face": "(111)", "cells_in_the_ending": 1, "outer_planes_before_relaxing": "Pt, Pt at 2.3 Å", "note": "The lattice lengths are the unstrained crystal's, and the bare levels the strained film's.", "bare_work_function_eV": 5.84}, "fit": "5 cells of Pt(111) on 1 of Si₂CN₄(100), with [1-21] along [001], in 33.7 Å² and 79 atoms; the film is strained by +0.3% and +0.2% in the plane and −0.2% along its normal", "values": {"electron_barrier_eV": 3.68, "hole_barrier_eV": 2.08, "work_of_separation_J_per_m2": 1.77, "shortest_distance_across_A": 2.03, "interface_dipole_eV": 0.23}, "standard_errors": {}, "definitions": {"electron_barrier_eV": "The substrate's conduction edge less the Fermi level.", "hole_barrier_eV": "The Fermi level less the substrate's valence edge.", "work_of_separation_J_per_m2": "The energy to part the interface into two relaxed slabs, with the film still strained.", "shortest_distance_across_A": "The shortest distance between an atom of the substrate and one of the film.", "interface_dipole_eV": "How far joining raises the film's levels against the substrate's, from where a common vacuum level puts them."}, "search": ["the learned potential PET-MAD, with D3's dispersion, relaxed 32 placings, and has a work of separation of 1.84 J/m² for this one", "Si₂CN₄ ends, before relaxing and in one cell of its face, in SiN, CN₂ at 0.7 Å, SiN at 1.3 Å, SiN at 2.8 Å"], "other_endings": [], "bonding": "shortest distance across 2.03 Å (Pt–N, the film's atom first); contacts within 1.17 times their covalent radii and 0.7 Å of both atoms' shortest: Pt–N 5.9 per nm² at 2.03–2.31 Å, Pt–Si 3.0 per nm² at 2.30 Å", "structure": {"cell_A": [[4.835, 0.0, 0.0], [2.418, 6.968, 0.0], [0.0, 0.0, 44.8]], "symbols": "N Si N C N Si N N Si N C N Si N N Si N C N Si N N Si N C N Si N N Si N C N Si N N Si N C N Si N N Si N C N Si N Pt Pt Pt Pt Pt Pt Pt Pt Pt Pt Pt Pt Pt Pt Pt Pt Pt Pt Pt Pt Pt Pt Pt Pt Pt Pt Pt Pt Pt Pt", "substrate_atoms": 49, "positions_from_the_learned_potential_A": [[4.1, 2.68, 7.04], [2.61, 2.33, 7.53], [1.89, 0.84, 7.47], [4.55, 6.6, 7.5], [4.68, 5.42, 7.53], [4.81, 3.79, 8.06], [1.66, 3.5, 8.33], [4.1, 3.74, 9.67], [2.42, 4.1, 9.79], [2.15, 5.76, 9.97], [7.04, 6.93, 10.27], [4.61, 1.13, 10.56], [4.84, 2.79, 10.9], [1.67, 3.19, 11.06], [4.1, 3.17, 12.41], [2.42, 2.82, 12.56], [2.14, 1.2, 12.95], [2.18, 0.0, 13.09], [4.56, 5.77, 13.23], [4.84, 4.15, 13.62], [1.68, 3.8, 13.77], [4.1, 3.8, 15.13], [2.42, 4.15, 15.29], [2.14, 5.77, 15.67], [4.59, 0.0, 15.81], [4.56, 1.2, 15.95], [4.84, 2.82, 16.34], [1.68, 3.17, 16.49], [4.1, 3.17, 17.86], [2.42, 2.82, 18.01], [2.14, 1.2, 18.4], [2.18, 0.0, 18.54], [4.56, 5.77, 18.68], [4.84, 4.15, 19.06], [1.68, 3.8, 19.22], [4.09, 3.79, 20.57], [2.43, 4.21, 20.71], [2.21, 5.86, 21.03], [4.62, 0.06, 21.34], [4.56, 1.22, 21.68], [4.83, 2.89, 21.85], [1.68, 3.24, 21.94], [4.09, 3.44, 23.32], [2.41, 3.13, 23.5], [2.1, 1.51, 24.15], [2.2, 0.37, 23.68], [4.67, 6.19, 23.32], [4.85, 4.71, 24.26], [1.66, 4.29, 24.45], [5.12, 1.32, 37.76], [3.51, 6.89, 35.48], [4.32, 2.71, 33.23], [5.12, 1.32, 31.0], [3.55, 6.9, 28.68], [6.74, 6.85, 26.47], [2.71, 2.71, 37.76], [3.51, 1.32, 35.48], [1.9, 4.11, 33.23], [2.7, 2.71, 30.99], [3.53, 1.29, 28.74], [1.91, 1.24, 26.35], [2.71, 5.5, 37.76], [3.51, 4.11, 35.48], [6.74, 6.89, 33.23], [2.72, 5.51, 30.98], [3.48, 4.09, 28.74], [1.91, 4.07, 26.46], [5.12, 4.11, 37.76], [1.1, 2.71, 35.48], [4.32, 5.5, 33.23], [5.13, 4.11, 30.99], [1.1, 2.69, 28.73], [4.32, 2.62, 26.5], [5.12, 6.9, 37.76], [5.93, 5.5, 35.48], [1.9, 1.32, 33.23], [5.12, 6.9, 30.98], [5.92, 5.48, 28.75], [4.29, 5.39, 26.38]], "relaxed_positions_A": [[4.1, 2.68, 7.04], [2.61, 2.33, 7.53], [1.89, 0.84, 7.47], [4.55, 6.6, 7.5], [4.68, 5.42, 7.53], [4.81, 3.79, 8.06], [1.66, 3.5, 8.33], [4.1, 3.74, 9.67], [2.42, 4.1, 9.79], [2.15, 5.76, 9.97], [7.04, 6.93, 10.27], [4.61, 1.13, 10.56], [4.84, 2.79, 10.9], [1.67, 3.19, 11.06], [4.1, 3.17, 12.41], [2.42, 2.82, 12.56], [2.14, 1.2, 12.95], [2.18, 0.0, 13.09], [4.56, 5.77, 13.23], [4.84, 4.15, 13.62], [1.68, 3.8, 13.77], [4.1, 3.8, 15.13], [2.42, 4.15, 15.29], [2.14, 5.77, 15.67], [4.59, 0.0, 15.81], [4.56, 1.2, 15.95], [4.84, 2.82, 16.34], [1.68, 3.17, 16.49], [4.1, 3.17, 17.86], [2.42, 2.82, 18.01], [2.14, 1.2, 18.4], [2.18, 0.0, 18.54], [4.56, 5.77, 18.68], [4.84, 4.15, 19.06], [1.68, 3.8, 19.22], [4.09, 3.79, 20.58], [2.43, 4.21, 20.72], [2.19, 5.87, 21.02], [4.6, 0.06, 21.34], [4.54, 1.22, 21.69], [4.83, 2.89, 21.86], [1.68, 3.25, 21.94], [4.08, 3.44, 23.33], [2.41, 3.12, 23.51], [2.09, 1.51, 24.13], [2.21, 0.36, 23.68], [4.69, 6.18, 23.33], [4.85, 4.7, 24.28], [1.66, 4.26, 24.47], [5.18, 1.33, 37.76], [3.57, 6.9, 35.48], [4.38, 2.72, 33.23], [5.15, 1.32, 31.01], [3.53, 6.87, 28.72], [6.72, 6.85, 26.52], [2.77, 2.72, 37.76], [3.57, 1.32, 35.48], [1.96, 4.11, 33.23], [2.73, 2.71, 31.01], [3.51, 1.29, 28.79], [1.87, 1.24, 26.41], [2.77, 5.51, 37.76], [3.57, 4.11, 35.48], [6.8, 6.9, 33.23], [2.75, 5.51, 30.99], [3.49, 4.08, 28.76], [1.9, 4.08, 26.48], [5.18, 4.11, 37.76], [1.16, 2.72, 35.48], [4.38, 5.5, 33.23], [5.15, 4.1, 31.0], [1.11, 2.68, 28.74], [4.29, 2.6, 26.53], [5.18, 6.9, 37.76], [5.99, 5.5, 35.48], [1.96, 1.32, 33.23], [5.15, 6.89, 31.0], [5.91, 5.47, 28.77], [4.29, 5.38, 26.4]], "largest_force_eV_per_A": 0.032}, "run_times": ["structure search with the learned potential PET-MAD and D3 (79 atoms): 362 s on 16 vCPUs (AMD EPYC).", "r²SCAN+rVV10 potentials and edges of a bulk crystal in our DFT code (14 atoms): 5 s on 16 vCPUs (AMD EPYC).", "HSE06 band edges of a bulk crystal in our DFT code (14 atoms): 16 s on 16 vCPUs (AMD EPYC).", "r²SCAN+rVV10 relaxation of a slab in our DFT code, 3 runs (30 to 79 atoms): 26 to 429 s each on 16 vCPUs (AMD EPYC).", "r²SCAN+rVV10 single point of a slab in our DFT code, 3 runs (30 to 79 atoms): 37 to 339 s each on 16 vCPUs (AMD EPYC, Intel Xeon)."]}